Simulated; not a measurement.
{"formula": "Nb2NiS5", "space_group": "C2/m", "property": "orbital make-up of the electronic states", "method": {"name": "r²SCAN, with Löwdin's projections of the states", "program": "our DFT code", "known_error": "In our tests on 61 crystals, our DFT code and VASP agreed within 0.05 eV on a centre and 1 point on a share nine times in ten, but another choice of orbitals often changes a share by 10 to 60% of itself, and typically moves a centre by 0.1 eV, or by 0.3 for an early metal's d and 0.7 for a metal's p."}, "notes": ["Our DFT code projects the states on free atoms' orbitals, made orthogonal by Löwdin's method, and our own script averages over energy, so counts and shares are approximate.", "A shell's centre is the mean energy of the middle 80% of its filled states, over all its element's atoms, and its marks are the means around their 10% and 90% points. Its count includes its share of the bonds, so a formally empty shell has one too.", "Energies are from the Fermi level, and states are counted down to −12 eV, or −17 for Nb 4d and S 3p. A shell may have gaps between its marks, so its centre is a mean and needn't be a level. Weight in a distant band can pull a mark far out, and the centre too.", "Densities of states are of both spins, and are converged to about 5%, except beside narrow peaks and in dips. Those at the Fermi level are averaged over about 0.1 eV, so beside a steep edge they take in its tail.", "The rest of the states lies in shells that aren't named, such as most elements' outer s, or in no orbital, as between the atoms. Most metals' empty p shells aren't projected on, so their neighbours' counts and shares take in part of that weight.", "The remaining notes are on the crystal's structure and ground state.", "Without a U, r²SCAN can turn an insulating sulfide or selenide with moments into a metal, as r²SCAN did GaV₄S₈ in our tests, though most such metals had no gap in HSE06 either.", "r²SCAN can give a metal moments that are too large, or that the real one lacks, and can choose the wrong order."], "caution": "The crystal's structure or ground state is in some doubt; see the notes after the results.", "values": {"filled_shells": {"Ni 3d": {"electrons_per_atom": 8.7, "centre_eV": -1.82, "lower_mark_eV": -4.1, "upper_mark_eV": -0.7}, "Nb 4d": {"electrons_per_atom": 4.0, "centre_eV": null, "lower_mark_eV": null, "upper_mark_eV": -0.6}, "S 3p": {"electrons_per_atom": 4.4, "centre_eV": -3.5, "lower_mark_eV": -5.7, "upper_mark_eV": -1.3}}, "states_at_the_fermi_level_per_eV_per_atom": 0.36, "mean_states_per_eV_per_atom_in_ranges_from_the_fermi_level": {"−1.5 to 0 eV": 0.76, "−0.3 to 0 eV": 0.36, "0 to 0.3 eV": 0.24, "0 to 1.5 eV": 0.25}, "shares_at_the_fermi_level_percent": {"Nb 4d": 53, "S 3p": 30, "Ni 3d": 12, "the rest": 5}, "states_at_the_fermi_level_per_eV_per_atom_of_its_element": {"Ni 3d": 0.34, "Nb 4d": 0.76, "S 3p": 0.17}}, "structure": {"cell": {"a": 12.15, "b": 3.293, "c": 15.049, "beta": 104}, "sites": [["Ni", "2a", 0, 0, 0], ["Ni", "2c", 0, 0, 0.5], ["Nb", "4i", 0.1469, 0, 0.3752], ["Nb", "4i", 0.4284, 0, 0.8236], ["S", "4i", 0.0781, 0, 0.8834], ["S", "4i", 0.1662, 0, 0.0983], ["S", "4i", 0.2531, 0, 0.7004], ["S", "4i", 0.3603, 0, 0.4925], ["S", "4i", 0.495, 0, 0.313]], "relaxed_in": "r²SCAN", "starting_structure": "a guess, made by putting other elements into another crystal's structure, and relaxing or resizing it with learned potentials"}, "ground_state": {"method": "r²SCAN", "program": "our DFT code", "energy_above_hull_meV_per_atom": 45, "magnetic_order": "antiferromagnetic", "kind_of_order_is_decided_in_this_method": false}, "notes_on_the_results": {"notes": ["Part of Nb 4d lies far down, among the s bands, which pull its lower mark down to −9.7 eV, and can pull its centre too, which comes out at −3.44 eV, so neither is given as a value.", "Within 1.5 eV of the Fermi level the density of states, per eV and atom and averaged over about 0.1 eV, is highest (1.34) at the lower end of that range. Within 1.5 eV of the Fermi level it is lowest (0.072) at +0.40 eV.", "The remaining notes are on the crystal's structure and ground state.", "Another structure of this formula, one built by analogy with a form of Ta₂NiS₅, in space group Cmcm, lies 20 meV per atom below the crystal.", "The magnetic order is undecided, since the lowest states are too close to rank with confidence."]}, "run_times": {"this_property": ["Our DFT code, r²SCAN single point with density of states (32 atoms, 108 k-points, 605-point k-mesh for the density of states, spin-polarised): 19 min on 16 vCPUs (Intel Xeon)."]}}